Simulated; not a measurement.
{"material": "Im-3m W(110) on R-3m SrCN₂(01-12)", "family": "metals on semiconductors and insulators", "design": {"substrate": "SrCN2", "film": "W", "fit": 1}, "method": "One abrupt interface between two stoichiometric slabs in vacuum, at 0 K, with the film strained to the substrate. Indices are on the axes of each space group's standard setting. Each crystal was relaxed beforehand in r²SCAN+rVV10 in VASP. The learned potential PET-MAD ranked its faces and endings, and with D3 chose the arrangement, and but for magnetic metals and some other magnets set the film's thinning and inner displacements and each slab's far face, which DFT holds as they are. r²SCAN+rVV10 in our DFT code (PAW, 480 eV, dipole correction) relaxed up to 6 Å on each side of the interface, and the same atoms of each slab alone, for up to three pairs of endings. The values are those of the pair with the highest work of separation less the cost of its two cuts, which is the potential's less what the bare slabs gain in DFT. Band edges are those of the unstrained bulk crystals in HSE06, plus any spin–orbit shift from r²SCAN in VASP, lined up by the atoms' potentials in each slab's middle, and followed to the interface along any field there.", "check_against_measurements": {"summary": "The barriers were compared with published measurements on 249 pairs, whatever face was measured and with a pair's two barriers related by its measured gap, and were 0.45 eV off for electrons and 0.53 for holes (root mean square), with the largest misses on wide gaps. Their differences between two substrates under one metal beat predicting none, though for electrons only narrowly without the gaps of over 5 eV, but those between two metals on one substrate didn't: they were 0.44 eV off against 0.38, though 70% of those measured at 0.2 eV or more had the right sign. The works were compared with those of 62 pairs, mostly from liquid drops on ceramics or glass and then raised by 28% (the median by which the solid metals' calculated surface energies exceed their liquids' measured surface tensions), and were 0.76 J/m² too high on average, most of all on nitrides, SiC and diamond, and their differences were worse than predicting none (1.04 against 0.54 J/m²). The dipole is unchecked. Where two metals' barriers were calculated to differ by 0.65 eV or more, the measured difference was typically a third of that, so a ranking of metals is the calculation's, and may not hold in real contacts. The 25 electron barriers that were calculated at 0.6 eV or less, with 1.5 eV or more for holes, were 0.5 eV too low on average. About a fifth of the library was added after this comparison: most of its magnets, ordered alloys and semimetals, every crystal of over 24 atoms, and those with Pr, Nd or a noble gas. Eleven electron barriers with those metals, seven of them Cr's, were then 0.77 eV off, or 0.43 without Cr on BN, which was 2.2 eV too low. Three more were stopped unfinished.", "properties": {"electron barrier": {"bar": "missed, with an error in a change of substrate of 0.63 eV, against a bar of 0.40 and 1.31 for predicting no change", "least_change_taken_as_resolved": "0.65 eV"}, "hole barrier": {"bar": "missed, with an error in a change of substrate of 0.80 eV, against a bar of 0.40 and 1.71 for predicting no change", "least_change_taken_as_resolved": "0.8 eV"}}, "failed": {"a barrier's change between two metals on one substrate": "an error of 0.44 eV, against a bar of 0.40 and 0.38 for predicting no change", "work of separation": "an error in a change of 1.04 J/m², against a bar of 0.45 and 0.54 for predicting no change"}}, "warnings": ["Nothing tests how far the two crystals would react in time, or whether this interface could be grown. Other faces, endings or oxygen contents can give very different values."], "caution": "Some of these results are doubtful; see the notes after them.", "substrate": {"formula": "SrCN2", "space_group": "R-3m", "lattice_lengths_A": [3.952, 3.952, 15.122], "face": "(01-12)", "cells_in_the_ending": 1, "outer_planes_before_relaxing": "N, SrC at 0.5 Å, N at 1.0 Å", "on_the_relaxed_bare_face": "each element's outermost atom lies at a depth of 0.0 Å for N, 0.4 Å for C and 0.4 Å for Sr", "hse06_gap_eV": 4.41, "r2scan_rvv10_gap_without_spin_orbit_coupling_eV": 3.46, "spin_orbit_coupling_included": true, "bare_ionisation_energy_eV": 5.08, "bare_electron_affinity_eV": 0.68}, "film": {"formula": "W", "space_group": "Im-3m", "lattice_lengths_A": [3.159, 3.159, 3.159], "face": "(110)", "cells_in_the_ending": 1, "outer_planes_before_relaxing": "W, W at 2.2 Å", "note": "The lattice lengths are the unstrained crystal's, and the bare levels the strained film's.", "bare_work_function_eV": 4.89}, "fit": "6 cells of W(110) on 2 of SrCN₂(01-12), with [1-1-1] along [01-1-1], in 43.7 Å² and 84 atoms; the film is strained by +2.2% and +1.1% in the plane and −1.1% along its normal", "values": {"electron_barrier_eV": 1.51, "hole_barrier_eV": 2.9, "work_of_separation_J_per_m2": 1.0, "shortest_distance_across_A": 2.12, "interface_dipole_eV": 2.71}, "standard_errors": {}, "definitions": {"electron_barrier_eV": "The substrate's conduction edge less the Fermi level.", "hole_barrier_eV": "The Fermi level less the substrate's valence edge.", "work_of_separation_J_per_m2": "The energy to part the interface into two relaxed slabs, with the film still strained.", "shortest_distance_across_A": "The shortest distance between an atom of the substrate and one of the film.", "interface_dipole_eV": "How far joining raises the film's levels against the substrate's, from where a common vacuum level puts them."}, "search": ["the learned potential PET-MAD, with D3's dispersion, relaxed 32 placings, and has a work of separation of 1.13 J/m² for this one", "SrCN₂ ends, before relaxing and in one cell of its face, in N, SrC at 0.5 Å, N at 1.0 Å"], "other_endings": [], "bonding": "shortest distance across 2.12 Å (W–N, the film's atom first); contacts within 1.17 times their covalent radii and 0.7 Å of both atoms' shortest: W–N 4.6 per nm² at 2.12–2.21 Å, W–Sr 9.1 per nm² at 3.22–3.88 Å", "structure": {"cell_A": [[0.0, 5.533, 0.0], [-7.904, 0.0, 0.0], [0.0, 0.0, 43.2]], "symbols": "N Sr C N N Sr C N N Sr C N N Sr C N N Sr C N N Sr C N N Sr C N N Sr C N N Sr C N N Sr C N N Sr C N N Sr C N W W W W W W W W W W W W W W W W W W W W W W W W W W W W W W W W W W W W", "substrate_atoms": 48, "positions_from_the_learned_potential_A": [[-7.9, 2.3, 6.66], [-1.97, 3.84, 7.06], [-3.95, 1.14, 7.01], [-3.95, 5.49, 7.4], [-1.98, 3.76, 9.62], [-3.95, 5.4, 10.06], [-1.98, 2.62, 10.1], [-1.98, 1.5, 10.58], [-0.0, 5.19, 12.69], [-1.98, 1.3, 13.2], [-3.95, 4.07, 13.2], [-3.95, 2.94, 13.71], [-1.98, 1.07, 15.81], [-3.95, 2.71, 16.32], [-1.98, 5.48, 16.32], [-1.98, 4.35, 16.82], [-7.9, 2.54, 18.99], [-1.97, 4.19, 19.4], [-3.94, 1.44, 19.49], [-3.92, 0.31, 19.98], [-1.96, 3.8, 22.11], [-3.89, 0.05, 22.55], [-1.98, 2.73, 22.7], [-1.99, 1.62, 23.26], [-3.95, 2.3, 6.66], [-5.93, 3.84, 7.06], [-7.9, 1.14, 7.01], [-7.9, 5.49, 7.4], [-5.93, 3.76, 9.62], [-7.9, 5.4, 10.06], [-5.93, 2.62, 10.1], [-5.93, 1.5, 10.58], [-3.95, 5.19, 12.69], [-5.93, 1.3, 13.2], [0.0, 4.07, 13.2], [-7.9, 2.94, 13.71], [-5.93, 1.07, 15.81], [0.0, 2.71, 16.32], [-5.93, 5.48, 16.32], [-5.93, 4.35, 16.82], [-3.96, 2.56, 18.99], [-5.94, 4.24, 19.38], [-0.01, 1.44, 19.54], [-0.03, 0.33, 20.08], [-5.96, 4.02, 21.96], [-0.04, 5.51, 22.64], [-5.57, 3.1, 22.65], [-5.14, 2.16, 23.34], [-0.85, 2.26, 36.54], [-7.44, 3.18, 34.42], [-0.86, 2.26, 32.22], [-7.45, 3.19, 30.01], [-0.86, 2.27, 27.8], [-7.46, 3.19, 25.72], [-3.49, 3.18, 36.54], [-2.17, 4.11, 34.42], [-3.49, 3.18, 32.22], [-2.18, 4.11, 30.0], [-3.46, 3.16, 27.76], [-2.19, 4.16, 25.67], [-6.12, 4.11, 36.54], [-4.81, 5.03, 34.42], [-6.13, 4.1, 32.22], [-4.8, 5.02, 30.01], [-6.1, 4.07, 27.81], [-4.8, 4.99, 25.72], [-0.85, 5.03, 36.54], [-7.44, 0.42, 34.42], [-0.86, 5.03, 32.22], [-7.44, 0.41, 30.01], [-0.88, 5.05, 27.8], [-7.41, 0.41, 25.77], [-3.49, 0.42, 36.54], [-2.17, 1.34, 34.42], [-3.49, 0.42, 32.22], [-2.18, 1.34, 30.0], [-3.5, 0.45, 27.77], [-2.12, 1.37, 25.42], [-6.12, 1.34, 36.54], [-4.81, 2.26, 34.42], [-6.13, 1.34, 32.22], [-4.8, 2.26, 30.01], [-6.11, 1.33, 27.83], [-4.86, 2.22, 25.42]], "relaxed_positions_A": [[-7.9, 2.3, 6.66], [-1.97, 3.84, 7.06], [-3.95, 1.14, 7.01], [-3.95, 5.49, 7.4], [-1.98, 3.76, 9.62], [-3.95, 5.4, 10.06], [-1.98, 2.62, 10.1], [-1.98, 1.5, 10.58], [0.0, 5.19, 12.69], [-1.98, 1.3, 13.2], [-3.95, 4.07, 13.2], [-3.95, 2.94, 13.71], [-1.98, 1.07, 15.81], [-3.95, 2.71, 16.32], [-1.98, 5.48, 16.32], [-1.98, 4.35, 16.82], [-7.91, 2.49, 18.92], [-1.99, 4.12, 19.45], [-3.95, 1.38, 19.46], [-3.93, 0.27, 19.98], [-1.99, 3.74, 22.06], [-3.94, -0.03, 22.61], [-2.01, 2.67, 22.65], [-2.02, 1.58, 23.23], [-3.95, 2.3, 6.66], [-5.93, 3.84, 7.06], [-7.9, 1.14, 7.01], [-7.9, 5.49, 7.4], [-5.93, 3.76, 9.62], [-7.9, 5.4, 10.06], [-5.93, 2.62, 10.1], [-5.93, 1.5, 10.58], [-3.95, 5.19, 12.69], [-5.93, 1.3, 13.2], [0.0, 4.07, 13.2], [-7.9, 2.94, 13.71], [-5.93, 1.07, 15.81], [0.0, 2.71, 16.32], [-5.93, 5.48, 16.32], [-5.93, 4.35, 16.82], [-3.98, 2.5, 18.93], [-5.95, 4.19, 19.4], [-0.03, 1.39, 19.46], [-0.05, 0.28, 20.01], [-6.03, 3.94, 21.9], [-0.07, 5.47, 22.62], [-5.55, 3.06, 22.61], [-5.03, 2.22, 23.33], [-0.81, 2.26, 36.53], [-7.4, 3.18, 34.42], [-0.82, 2.26, 32.21], [-7.41, 3.19, 30.01], [-0.82, 2.27, 27.79], [-7.42, 3.18, 25.7], [-3.45, 3.18, 36.53], [-2.13, 4.1, 34.42], [-3.45, 3.18, 32.21], [-2.14, 4.11, 30.0], [-3.44, 3.16, 27.77], [-2.14, 4.15, 25.69], [-6.08, 4.1, 36.53], [-4.77, 5.03, 34.42], [-6.09, 4.1, 32.21], [-4.76, 5.02, 30.01], [-6.08, 4.07, 27.8], [-4.78, 5.01, 25.74], [-0.81, 5.03, 36.53], [-7.4, 0.42, 34.42], [-0.82, 5.03, 32.21], [-7.41, 0.41, 30.01], [-0.84, 5.05, 27.79], [-7.38, 0.42, 25.75], [-3.45, 0.42, 36.53], [-2.13, 1.34, 34.42], [-3.45, 0.42, 32.21], [-2.14, 1.34, 30.01], [-3.46, 0.44, 27.78], [-2.1, 1.36, 25.44], [-6.08, 1.34, 36.53], [-4.77, 2.26, 34.42], [-6.09, 1.34, 32.21], [-4.76, 2.26, 30.01], [-6.08, 1.34, 27.82], [-4.81, 2.24, 25.44]], "largest_force_eV_per_A": 0.055}, "notes_on_the_results": {"known_limit": "Against measurements of liquid metals on crystals with a gap, this method's works of separation did worse than predicting no change. They are those of ideal, clean faces, and can be many times the measured ones, above all on diamond, SiC and nitrides. Our DFT code often warns that a k-mesh, which is shifted off Γ, lacks the crystal's symmetry. For 107 bulk crystals with that warning, the HSE06 gaps were within 0.1 eV of VASP's. Its effect on the slabs is untested. "}, "run_times": ["structure search with the learned potential PET-MAD and D3 (84 atoms): 171 s on 16 vCPUs (Intel Xeon).", "r²SCAN+rVV10 potentials and edges of a bulk crystal in our DFT code (4 atoms): 8 s on 16 vCPUs (AMD EPYC).", "HSE06 band edges of a bulk crystal in our DFT code (4 atoms): 6 s on 16 vCPUs (AMD EPYC).", "r²SCAN+rVV10 relaxation of a slab in our DFT code, 3 runs (36 to 84 atoms): 41 to 280 s each on 16 vCPUs (Intel Xeon).", "r²SCAN+rVV10 single point of a slab in our DFT code, 3 runs (36 to 84 atoms): 40 to 217 s each on 16 vCPUs (Intel Xeon)."]}